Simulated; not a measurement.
{"title": "Diffusion of Ge through Ta₂AlC, as an interstitial", "series": ["Ge in conducting carbides, between the sites", "Guests in Ta₂AlC, between the sites"], "method": "Plane-wave PAW DFT in our DFT code, in a neutral periodic cell of the ideal crystal, of fixed size, at 0 K, with no zero-point energy or spin–orbit coupling. The learned potential PET-OMat-S 1.0 proposed starting structures, and gives none of the values. r²SCAN relaxed them with quicker settings: a 2×2×2 k-mesh, a smearing of 0.2 eV, coarser grids, larger cores for a host's late metals, and plane waves that fade out around 390 eV. r²SCAN's energies are single points at those structures, on a 6×6×5 mesh (interpolated from a coarser one) with that cutoff at 390 eV and a search for lower electronic and magnetic states, and are extrapolated from a smearing of 0.1 eV to none. PBEsol, RPBE and optB86b-vdW gave single points on the coarse mesh, with spin only where r²SCAN has moments and with those structures stretched to each one's own lattice, and take r²SCAN's correction for the mesh. Tantalum has 13 valence electrons.", "search": "The potential found 22 forms and tried 61 paths between them. r²SCAN then made 21 relaxations, screened the saddles that could matter by single points, and made 12 climbing-image elastic bands, from bent starts. No saddle's vibrations were calculated. The search lets the guest push out a host atom that stays near, but adds no other defect to the ideal crystal. This is diffusion through the perfect lattice, while in a real film grain boundaries are often much faster.", "definitions": "The migration barrier is the highest saddle of the lowest path found on which the guest can travel without end, over the defect's lowest form. The highest saddle over the guest's own element is the solution energy plus the barrier. The guest comes from diamond-cubic Ge. The host's formation energy takes its carbon from diamond. A relaxation volume is by how much the defect would swell the crystal at a fixed shape (which the bulk modulus also assumes), and directions are on the conventional cell's three axes.", "known_errors": "Interstitials' barriers in compounds haven't been checked against measurements. In tests, a final mesh 1.6 times as dense moved 9 barriers by 0.01 eV on average (0.4% of their size, and 0.03 eV at most), and 21 vacancies' formation energies by 0.03 eV on average (1.4% of their size, and 0.13 eV at most). Cells of twice the size moved 14 barriers by 0.09 eV on average (3.0% of their size, and 0.39 eV at most), and 12 vacancies' formation energies by 0.07 eV on average (2.3% of their size, and 0.29 eV at most). VASP in our DFT code's place moved 7 barriers by 0.01 eV on average (0.3% of their size, and 0.02 eV at most), and 4 vacancies' formation energies by 0.01 eV on average (0.3% of their size, and 0.02 eV at most). The search can miss a lower path or form. Of 53 routes that a test searched again, twice as hard and with other potentials, 4 ended with a saddle or a resting form over 0.1 eV lower, and 2 with one that much higher, by up to 23% of the barrier. ", "host": {"name": "Ta₂AlC", "structure": "layered MAX phase", "space_group": "P6_3/mmc (194)", "r²SCAN lattice constants, Å": [3.076, 3.076, 13.93], "r²SCAN bulk modulus, GPa": 205, "supercell": "128 sites, at least 12.3 Å from their images", "formation energy, eV per atom": {"r²SCAN": -0.62, "PBEsol": -0.58, "RPBE": -0.56, "optB86b-vdW": -0.57}}, "values": {"migration barrier, eV": {"r²SCAN": 0.24, "PBEsol": 0.21, "RPBE": 0.17, "optB86b-vdW": 0.19}, "solution energy, eV": {"r²SCAN": 2.53, "PBEsol": 2.16, "RPBE": 2.48, "optB86b-vdW": 2.26}, "highest saddle over the guest's own element, eV": {"r²SCAN": 2.77, "PBEsol": 2.38, "RPBE": 2.65, "optB86b-vdW": 2.45}, "directions": "That barrier is for travel within the (0 0 1) plane or any equivalent.", "migration barrier in all three dimensions (an upper bound), eV": {"r²SCAN": 7.47, "PBEsol": 7.67, "RPBE": 6.98, "optB86b-vdW": 7.34}, "agreement": "r²SCAN, PBEsol, RPBE and optB86b-vdW put the migration barrier from 0.17 to 0.24 eV, a spread of 29% of r²SCAN's value."}, "rates": {"about": "Each is log₁₀ of a rate in s⁻¹, as ν exp(−E/kT) with that functional's energy. ν is 1.3 THz, the frequency in a sine-shaped well of the limiting hop's r²SCAN height, length and mass. That leaves out the entropy and the number of equivalent hops, which can add two or more decades, and an error of 0.1 eV is 0.75 decades at 400 °C. Where the barrier is under a few kT, this law doesn't hold.", "one interstitial's passages over the highest saddle": {"100 °C": {"r²SCAN": 8.8, "PBEsol": 9.2, "RPBE": 9.8, "optB86b-vdW": 9.6}, "400 °C": {"r²SCAN": 10.3, "PBEsol": 10.5, "RPBE": 10.8, "optB86b-vdW": 10.7}, "800 °C": {"r²SCAN": 11.0, "PBEsol": 11.1, "RPBE": 11.3, "optB86b-vdW": 11.2}}}, "the lowest form, in r²SCAN": {"form": "The guest lies off the sites, 1.76 Å from the nearest.", "guest's nearest atoms' distances, Å": {"Al": [2.35, 2.35, 2.36], "Ta": [2.79, 2.79, 2.79, 2.79, 2.79, 2.79]}, "guest's moment, μB": 0.0, "relaxation volume, Å³": 11.9, "atoms around the guest (x y z from it, Å)": "Al 0.03 -2.35 0.00; Al -2.01 1.22 0.00; Al 2.00 1.24 0.00; Ta -1.53 -0.88 2.15; Ta -1.53 -0.88 -2.16; Ta 0.00 1.78 2.15; Ta 1.54 -0.88 2.15; Ta 0.00 1.78 -2.15; Ta 1.54 -0.88 -2.16; C 0.00 0.02 3.44; C 0.00 0.02 -3.44"}, "the highest saddle, in r²SCAN": {"on a hop in which": "the guest moves 3.05 Å", "guest's nearest atoms' distances, Å": {"Al": [2.37, 2.72, 2.73], "Ta": [2.58, 2.58, 3.04, 3.04, 3.04, 3.04]}, "guest's moment, μB": 0.0, "relaxation volume, Å³": 11.9, "atoms around the guest (x y z from it, Å)": "Al 2.05 1.18 0.00; Ta -1.05 -0.61 2.27; Ta -1.05 -0.61 -2.27; Al -2.70 0.31 0.00; Al -1.06 -2.51 0.00; Ta 0.52 2.07 2.16; Ta 0.52 2.07 -2.16; Ta 2.07 -0.60 -2.15; Ta 2.07 -0.60 2.15; Al -1.13 3.04 0.00; Al 2.08 -2.55 0.00"}, "path": {"about": "Energies here are r²SCAN's with the quicker settings, over form A, which is the lowest with the final ones. These hops can be repeated without end, and each round advances the guest by 3.08 Å along [1 1 0] on average.", "forms": {"A": {"energy, eV": 0.0, "form": "The guest lies off the sites, 1.76 Å from the nearest."}}, "hops": [{"from": "A", "to": "A", "in which": "the guest moves 3.05 Å", "top, eV": 0.23}]}, "run_times": ["r²SCAN relaxation of the perfect supercell, in our DFT code (128 atoms): 80 s on 16 vCPUs (AMD EPYC).", "r²SCAN single points at the full cutoff, on the fine mesh with a search for lower electronic states, and on the coarse mesh, in our DFT code (128 atoms): 468 s on 32 vCPUs (AMD EPYC).", "single points in PBEsol, RPBE, optB86b-vdW, in our DFT code (128 atoms): 204 s on 8 vCPUs (AMD EPYC).", "relaxations of a reference crystal or molecule in each functional, in our DFT code, 10 runs (1 to 8 atoms): 4 to 43 s each on 8 vCPUs (AMD EPYC, Intel Xeon).", "a search for forms and paths with the learned potential PET-OMat-S 1.0, which only proposes structures (129 atoms): 1,309 s on 8 vCPUs (AMD EPYC).", "a stretch of the search for the lowest path, which is many r²SCAN relaxations and elastic bands, in our DFT code (129 atoms): 386 s on one H100.", "r²SCAN single points at the full cutoff, on the fine mesh with a search for lower electronic states, and on the coarse mesh, in our DFT code, 5 runs (129 atoms): 32 to 37 s each on one H100.", "single points in PBEsol, RPBE, optB86b-vdW, in our DFT code (129 atoms): 30 s on one H100."]}